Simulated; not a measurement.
{"formula": "K3SnF9", "space_group": "C2/c", "property": "orbital make-up of the electronic states", "method": {"name": "r²SCAN, with Löwdin's projections of the states", "program": "our DFT code", "known_error": "In our tests on 61 crystals, our DFT code and VASP agreed within 0.05 eV on a centre and 1 point on a share nine times in ten, but another choice of orbitals often changes a share by 10 to 60% of itself, and typically moves a centre by 0.1 eV, or by 0.3 for an early metal's d and 0.7 for a metal's p."}, "notes": ["Our DFT code projects the states on free atoms' orbitals, made orthogonal by Löwdin's method, and our own script averages over energy, so counts and shares are approximate.", "A shell's centre is the mean energy of the middle 80% of its filled states, over all its element's atoms, and its marks are the means around their 10% and 90% points. Its count includes its share of the bonds, so a formally empty shell has one too.", "What a shell has below the lowest energy that is counted, as in the 2s bands of N, O and F, is left out, so its count can be short.", "Energies are from the valence-band top, and states are counted down to −12 eV, or −17 for K 3p and Sn 5s. A shell may have gaps between its marks, so its centre is a mean and needn't be a level. Weight in a distant band can pull a mark far out, and the centre too.", "The shares of the highest filled and the lowest empty state are means over any states that are degenerate with them. Those within 0.3 eV can differ, since a flatter band nearby can outweigh that state.", "The rest of the states lies in shells that aren't named, such as most elements' outer s, or in no orbital, as between the atoms. Most metals' empty p shells aren't projected on, so their neighbours' counts and shares take in part of that weight.", "These states are calculated without spin–orbit coupling, which would split Sn 5p.", "The remaining notes are on the crystal's structure and ground state.", "DFT overbinds the F₃⁻ ion. In our test of the free ion, F⁻ and F₂ bind by 1.03 eV in CCSD(T), but by 1.76 in r²SCAN and 1.24 in HSE06. So a crystal that holds it can seem more stable than it is, by about that difference for each ion. In our tests on three salts of Br₃⁻ and I₃⁻, which are measured from the solid halogens, r²SCAN and HSE06 differed by under 0.1 eV, against 0.6 to 0.7 for those of F₃⁻.", "The gap of a halide in r²SCAN is typically 25 to 35% too narrow, by our tests."], "values": {"filled_shells": {"K 3p": {"electrons_per_atom": 6.0, "centre_eV": -8.82, "lower_mark_eV": -8.9, "upper_mark_eV": -8.7}, "Sn 5s": {"electrons_per_atom": 0.5, "centre_eV": -4.85, "lower_mark_eV": -4.9, "upper_mark_eV": -4.8}, "Sn 5p": {"electrons_per_atom": 0.7, "centre_eV": -2.58, "lower_mark_eV": -2.8, "upper_mark_eV": -1.8}, "F 2p": {"electrons_per_atom": 5.5, "centre_eV": -1.12, "lower_mark_eV": -3.3, "upper_mark_eV": -0.2}}, "shares_within_0.3_eV_of_the_valence_band_top_percent": {"F 2p": 99, "the rest": 1}, "shares_within_0.3_eV_of_the_conduction_band_bottom_percent": {"F 2p": 98, "the rest": 2}, "shares_of_the_highest_filled_state_percent": {"F 2p": 99, "the rest": 1}, "shares_of_the_lowest_empty_state_percent": {"F 2p": 97, "the rest": 3}}, "structure": {"cell": {"a": 8.882, "b": 14.017, "c": 6.947, "beta": 93.3}, "sites": [["K", "4e", 0, 0.158, 0.25], ["K", "8f", 0.2179, 0.3931, 0.2053], ["Sn", "4e", 0, 0.6772, 0.25], ["F", "4a", 0, 0, 0], ["F", "4e", 0, 0.5371, 0.25], ["F", "4e", 0, 0.8182, 0.25], ["F", "8f", 0.0415, 0.3196, 0.4717], ["F", "8f", 0.1758, 0.0433, 0.4603], ["F", "8f", 0.2171, 0.3175, 0.8302]], "relaxed_in": "r²SCAN", "starting_structure": "a guess, made by putting other elements into another crystal's structure, and relaxing or resizing it with learned potentials"}, "ground_state": {"method": "r²SCAN", "program": "our DFT code", "energy_above_hull_meV_per_atom": 0, "magnetic_order": "none"}, "notes_on_the_results": {"notes": ["The highest energy at which K 3p holds most of the states is −8.68 eV, and the next band begins 3.75 eV above that."]}, "run_times": {"this_property": ["Our DFT code, r²SCAN single point with density of states (26 atoms, 4×4×4 k-mesh, 8×8×8 k-mesh for the density of states): 2.1 min on 16 vCPUs (Intel Xeon)."]}}